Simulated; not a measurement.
{"series": "On β-ZrF₄(100) with one added ZrF₄ unit, one Zr atom takes one NMe₃ after another", "what_changes": "their number", "about": "These values are gathered from the members' own records, and the series may have further members that aren't given here. A pair of members is compared in the methods that have both. The methods disagree on it if two put it in opposite orders, each by more than any stated margin, and it's otherwise too close to tell if one is within that margin. Signs are counted likewise. A percentage is null where the mean size is within the margin. Agreement between methods doesn't show that they're right.", "quantities": [{"quantity": "the energy to take up the last ligand, in eV", "methods_and_checks": ["A model of a step in thermal atomic layer etching. Materials and reagents are varied systematically, so this pair needn't be a known or workable etch. Each value is the energy of its equation's right side less the left, so a large positive one is a very unfavourable step. What isn't in square brackets is a gas. Each gas is the one written molecule, though some would condense or form dimers, as those of Al and Ga do strongly. Plane-wave PAW DFT, with no zero-point terms. Learned potentials proposed the structures, r²SCAN+rVV10 converged them, and any other method is a single point on those. RPBE has no dispersion term, so can put a state that dispersion binds, as it does a large adsorbed molecule, far too high. This sort of step hasn't been checked against measurements on surfaces. With two or more ligands on the atom, one search alone can miss a far lower form. "], "members": [{"member": "1", "note": "[surface] + NMe₃ → [Zr with 1 NMe₃]. It starts from a rebuilt surface, 0.06 eV below the prepared one in r²SCAN+rVV10, in which the Zr atom has 6 F as neighbours. HSE06-D3(BJ), rev-vdW-DF2 and above all RPBE put the prepared surface below the rebuilt one, which shifts their values wherever only one side is rebuilt. NMe₃ is trimethylamine.", "r²SCAN+rVV10": -1.51, "HSE06-D3(BJ)": -1.55, "rev-vdW-DF2": -1.48, "ωB97M-V": -1.47}, {"member": "2", "note": "[Zr with 1 NMe₃] + NMe₃ → [Zr with 2 NMe₃]. It starts from a rebuilt surface, 0.06 eV below the prepared one in r²SCAN+rVV10, in which the Zr atom has 6 F as neighbours. HSE06-D3(BJ), rev-vdW-DF2 and above all RPBE put the prepared surface below the rebuilt one, which shifts their values wherever only one side is rebuilt. With 2 NMe₃, the Zr atom has moved 3.2 Å from its place in the rebuilt surface. NMe₃ is trimethylamine.", "r²SCAN+rVV10": -1.18, "HSE06-D3(BJ)": -1.03, "rev-vdW-DF2": -1.0, "RPBE": 0.01, "ωB97M-V": -1.19}]}, {"quantity": "the energy for the atom to leave with its ligands, in eV", "methods_and_checks": ["A model of a step in thermal atomic layer etching. Materials and reagents are varied systematically, so this pair needn't be a known or workable etch. Each value is the energy of its equation's right side less the left, so a large positive one is a very unfavourable step. What isn't in square brackets is a gas. Each gas is the one written molecule, though some would condense or form dimers, as those of Al and Ga do strongly. Plane-wave PAW DFT, with no zero-point terms. Learned potentials proposed the structures, r²SCAN+rVV10 converged them, and any other method is a single point on those. RPBE has no dispersion term, so can put a state that dispersion binds, as it does a large adsorbed molecule, far too high. This sort of step hasn't been checked against measurements on surfaces. With two or more ligands on the atom, one search alone can miss a far lower form. "], "members": [{"member": "1", "note": "[Zr with 1 NMe₃] → [vacancy] + ZrF₄(NMe₃). It starts from a rebuilt surface, 0.06 eV below the prepared one in r²SCAN+rVV10, in which the Zr atom has 6 F as neighbours. HSE06-D3(BJ), rev-vdW-DF2 and above all RPBE put the prepared surface below the rebuilt one, which shifts their values wherever only one side is rebuilt.", "r²SCAN+rVV10": 2.38, "HSE06-D3(BJ)": 1.97, "rev-vdW-DF2": 1.64, "RPBE": -0.23, "ωB97M-V": 2.37}, {"member": "2", "note": "[Zr with 2 NMe₃] → [vacancy] + ZrF₄(NMe₃)₂. It starts from a rebuilt surface, 0.06 eV below the prepared one in r²SCAN+rVV10, in which the Zr atom has 6 F as neighbours. HSE06-D3(BJ), rev-vdW-DF2 and above all RPBE put the prepared surface below the rebuilt one, which shifts their values wherever only one side is rebuilt. With 2 NMe₃, the Zr atom has moved 3.2 Å from its place in the rebuilt surface.", "r²SCAN+rVV10": 2.57, "HSE06-D3(BJ)": 2.16, "rev-vdW-DF2": 1.82, "RPBE": -0.47, "ωB97M-V": 2.57}], "agreement": {"margin": 0.03, "all methods but RPBE": {"on_each_member's_sign": {"agree": 2, "disagree": 0}, "on_each_pair's_order": {"agree": 1, "disagree": 0}}, "all methods": {"on_each_member's_sign": {"agree": 0, "disagree": 2}, "on_each_pair's_order": {"agree": 0, "disagree": 1}}, "HSE06-D3(BJ) against r²SCAN+rVV10": {"on_each_member's_sign": {"agree": 2, "disagree": 0}, "on_each_pair's_order": {"agree": 1, "disagree": 0}, "mean_difference": -0.41, "mean_absolute_difference_as_percent_of_the_mean_size": 16.6, "mean_absolute_difference_in_changes_between_members_as_percent_of_their_mean_size": 0.0}, "rev-vdW-DF2 against r²SCAN+rVV10": {"on_each_member's_sign": {"agree": 2, "disagree": 0}, "on_each_pair's_order": {"agree": 1, "disagree": 0}, "mean_difference": -0.745, "mean_absolute_difference_as_percent_of_the_mean_size": 30.1, "mean_absolute_difference_in_changes_between_members_as_percent_of_their_mean_size": 5.3}, "ωB97M-V against r²SCAN+rVV10": {"on_each_member's_sign": {"agree": 2, "disagree": 0}, "on_each_pair's_order": {"agree": 1, "disagree": 0}, "mean_difference": -0.005, "mean_absolute_difference_as_percent_of_the_mean_size": 0.2, "mean_absolute_difference_in_changes_between_members_as_percent_of_their_mean_size": 5.3}, "RPBE against r²SCAN+rVV10": {"on_each_member's_sign": {"agree": 0, "disagree": 2}, "on_each_pair's_order": {"agree": 0, "disagree": 1}, "mean_difference": -2.83, "mean_absolute_difference_as_percent_of_the_mean_size": 114.1, "mean_absolute_difference_in_changes_between_members_as_percent_of_their_mean_size": 226.3}}}, {"quantity": "the energy of the whole removal from this site, in eV", "methods_and_checks": ["A model of a step in thermal atomic layer etching. Materials and reagents are varied systematically, so this pair needn't be a known or workable etch. Each value is the energy of its equation's right side less the left, so a large positive one is a very unfavourable step. What isn't in square brackets is a gas. Each gas is the one written molecule, though some would condense or form dimers, as those of Al and Ga do strongly. Plane-wave PAW DFT, with no zero-point terms. Learned potentials proposed the structures, r²SCAN+rVV10 converged them, and any other method is a single point on those. RPBE has no dispersion term, so can put a state that dispersion binds, as it does a large adsorbed molecule, far too high. This sort of step hasn't been checked against measurements on surfaces. With two or more ligands on the atom, one search alone can miss a far lower form. "], "members": [{"member": "1", "note": "[surface] + NMe₃ → [vacancy] + ZrF₄(NMe₃). It starts from a rebuilt surface, 0.06 eV below the prepared one in r²SCAN+rVV10, in which the Zr atom has 6 F as neighbours. HSE06-D3(BJ), rev-vdW-DF2 and above all RPBE put the prepared surface below the rebuilt one, which shifts their values wherever only one side is rebuilt.", "r²SCAN+rVV10": 0.87, "ωB97M-V": 0.89}, {"member": "2", "note": "[surface] + 2 NMe₃ → [vacancy] + ZrF₄(NMe₃)₂. It starts from a rebuilt surface, 0.06 eV below the prepared one in r²SCAN+rVV10, in which the Zr atom has 6 F as neighbours. HSE06-D3(BJ), rev-vdW-DF2 and above all RPBE put the prepared surface below the rebuilt one, which shifts their values wherever only one side is rebuilt.", "r²SCAN+rVV10": -0.12, "ωB97M-V": -0.09}]}, {"quantity": "the energy of the whole removal from the bulk crystal, in eV", "methods_and_checks": ["A model of a step in thermal atomic layer etching. Materials and reagents are varied systematically, so this pair needn't be a known or workable etch. Each value is the energy of its equation's right side less the left, so a large positive one is a very unfavourable step. What isn't in square brackets is a gas. Each gas is the one written molecule, though some would condense or form dimers, as those of Al and Ga do strongly. Plane-wave PAW DFT, with no zero-point terms. Learned potentials proposed the structures, r²SCAN+rVV10 converged them, and any other method is a single point on those. RPBE has no dispersion term, so can put a state that dispersion binds, as it does a large adsorbed molecule, far too high. This sort of step hasn't been checked against measurements on surfaces. With two or more ligands on the atom, one search alone can miss a far lower form. "], "members": [{"member": "1", "note": "[Zr's share of the crystal] + NMe₃ → ZrF₄(NMe₃).", "r²SCAN+rVV10": 1.36, "HSE06-D3(BJ)": 1.17, "rev-vdW-DF2": 0.83, "RPBE": -0.2, "ωB97M-V": 1.4}, {"member": "2", "note": "[Zr's share of the crystal] + 2 NMe₃ → ZrF₄(NMe₃)₂.", "r²SCAN+rVV10": 0.37, "HSE06-D3(BJ)": 0.33, "rev-vdW-DF2": 0.01, "ωB97M-V": 0.41}]}]}